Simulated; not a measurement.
{"formula": "Ca6NiN5", "space_group": "P6_3/mcm", "property": "orbital make-up of the electronic states", "method": {"name": "r²SCAN, with Löwdin's projections of the states", "program": "our DFT code", "known_error": "In our tests on 61 crystals, our DFT code and VASP agreed within 0.05 eV on a centre and 1 point on a share nine times in ten, but another choice of orbitals often changes a share by 10 to 60% of itself, and typically moves a centre by 0.1 eV, or by 0.3 for an early metal's d and 0.7 for a metal's p."}, "notes": ["Our DFT code projects the states on free atoms' orbitals, made orthogonal by Löwdin's method, and our own script averages over energy, so counts and shares are approximate.", "A shell's centre is the mean energy of the middle 80% of its filled states, over all its element's atoms, and its marks are the means around their 10% and 90% points. Its count includes its share of the bonds, so a formally empty shell has one too.", "What a shell has below the lowest energy that is counted, as in the 2s bands of N, O and F, is left out, so its count can be short.", "Energies are from the valence-band top, and states are counted down to −12 eV. A shell may have gaps between its marks, so its centre is a mean and needn't be a level. Weight in a distant band can pull a mark far out, and the centre too.", "The shares of the highest filled and the lowest empty state are means over any states that are degenerate with them. Those within 0.3 eV can differ, since a flatter band nearby can outweigh that state.", "The rest of the states lies in shells that aren't named, such as most elements' outer s, or in no orbital, as between the atoms. Most metals' empty p shells aren't projected on, so their neighbours' counts and shares take in part of that weight.", "The empty d shell of Ca is projected on for the shares, and not for the counts.", "The d shell of Ca is wide enough to take in part of the neighbours' states, so its weight in the filled states can be too high.", "The remaining notes are on the crystal's structure and ground state.", "r²SCAN can choose the wrong magnetic order, or give one to a crystal that really has none."], "caution": "The crystal's structure or ground state is in some doubt; see the notes after the results.", "structure": {"cell": {"a": 6.166, "c": 12.215}, "sites": [["Ca", "12k", 0.3944, 0, 0.1208], ["Ni", "2a", 0, 0, 0.25], ["N", "4d", "1/3", "2/3", 0], ["N", "6g", 0.7101, 0, 0.25]], "relaxed_in": "r²SCAN", "starting_structure": "a guess, made by putting other elements into another crystal's structure, and relaxing or resizing it with learned potentials"}, "values": {"filled_shells": {"Ni 3d": {"electrons_per_atom": 8.3, "centre_eV": -2.82, "lower_mark_eV": -4.7, "upper_mark_eV": -0.3}, "N 2p": {"electrons_per_atom": 4.7, "centre_eV": -1.91, "lower_mark_eV": -3.9, "upper_mark_eV": -0.5}}, "shares_within_0.3_eV_of_the_valence_band_top_percent": {"N 2p": 51, "Ni 3d": 33, "Ca 3d": 12, "the rest": 4}, "shares_within_0.3_eV_of_the_conduction_band_bottom_percent": {"N 2p": 44, "Ni 3d": 33, "Ca 3d": 17, "the rest": 6}, "shares_of_the_highest_filled_state_percent": {"N 2p": 61, "Ni 3d": 25, "Ca 3d": 11, "the rest": 4}, "shares_of_the_lowest_empty_state_percent": {"N 2p": 40, "Ni 3d": 34, "Ca 3d": 18, "the rest": 8}}, "ground_state": {"method": "r²SCAN", "program": "our DFT code", "energy_above_hull_meV_per_atom": 49, "magnetic_order": "antiferromagnetic"}, "notes_on_the_results": {"notes": ["The remaining notes are on the crystal's structure and ground state.", "In its magnetic order, a distortion strains the crystal by up to 0.7% and shifts atoms by up to 0.07 Å, which is averaged out in the structure that is given.", "Without a U, the gap in r²SCAN of a compound with moments on an open d shell can be several times too narrow."]}, "run_times": {"this_property": ["Our DFT code, r²SCAN single point with density of states, 2 runs (48 atoms, 45 k-points, 270-point k-mesh for the density of states, spin-polarised): 6.7 to 8.2 min each on 16 vCPUs (AMD EPYC).", "Of these, the runs added for the analysis of the shells (methods run: r²SCAN) used 2.2 vCPU-hours.", "Of these, the runs added for the analysis of the band edges (methods run: r²SCAN) used 1.8 vCPU-hours.", "A calculation may also rest on runs that weren't added for it."]}}